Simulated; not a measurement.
{"series": "Ordered monolayers: R = 11-aminoundecyl; bare GaN(10-10); 4.06 molecules per nm²", "what_changes": "the head", "about": "These values are gathered from the members' own records, and the series may have further members that aren't given here. A pair of members is compared in the methods that have both. The methods disagree on it if two put it in opposite orders, each by more than any stated margin, and it's otherwise too close to tell if one is within that margin. Signs are counted likewise. A percentage is null where the mean size is within the margin. Agreement between methods doesn't show that they're right.", "quantities": [{"quantity": "the energy of the equation, per molecule, in eV", "methods_and_checks": ["Plane-wave PAW DFT in VASP 6.6.1, at 0 K with no vibrations. rev-vdW-DF2 relaxed the structures, and r²SCAN+rVV10, optB88-vdW and BEEF-vdW are single points on those. These calculations missed our marks against measured monolayers, as their changes of work function are off by 69 to 87%, mostly too negative, and their energies are unchecked. A second, harder search of 55 random layers found a packing over 0.1 eV lower for 3 of them, by up to 0.3 eV (16%). It moved their changes of work function, which depend strongly on the packing, by about 0.14 eV (12%) on average, and by up to 1.6 eV."], "members": [{"member": "R–COOH → RCOO* + H*", "rev-vdW-DF2": -3.98, "r²SCAN+rVV10": -4.26, "optB88-vdW": -4.51, "BEEF-vdW": -3.58}, {"member": "R–PO(OH)₂ → RPO₃H* + H*", "note": "Protons moved as it relaxed. In each cell the molecules have given 3 to the face, where by the equation they give 2. The values are of the relaxed structure.", "rev-vdW-DF2": -5.22, "r²SCAN+rVV10": -5.58, "optB88-vdW": -5.8, "BEEF-vdW": -4.71}, {"member": "R–SH → RS* + H*", "rev-vdW-DF2": -3.68, "r²SCAN+rVV10": -3.91, "optB88-vdW": -4.16, "BEEF-vdW": -3.2}], "agreement": {"margin": 0.1, "all methods": {"on_each_member's_sign": {"agree": 3, "disagree": 0}, "on_each_pair's_order": {"agree": 3, "disagree": 0}}, "r²SCAN+rVV10 against rev-vdW-DF2": {"on_each_member's_sign": {"agree": 3, "disagree": 0}, "on_each_pair's_order": {"agree": 3, "disagree": 0}, "mean_difference": -0.29, "mean_absolute_difference_as_percent_of_the_mean_size": 6.8, "mean_absolute_difference_in_changes_between_members_as_percent_of_their_mean_size": 8.4}, "optB88-vdW against rev-vdW-DF2": {"on_each_member's_sign": {"agree": 3, "disagree": 0}, "on_each_pair's_order": {"agree": 3, "disagree": 0}, "mean_difference": -0.53, "mean_absolute_difference_as_percent_of_the_mean_size": 12.3, "mean_absolute_difference_in_changes_between_members_as_percent_of_their_mean_size": 6.5}, "BEEF-vdW against rev-vdW-DF2": {"on_each_member's_sign": {"agree": 3, "disagree": 0}, "on_each_pair's_order": {"agree": 3, "disagree": 0}, "mean_difference": 0.463, "mean_absolute_difference_as_percent_of_the_mean_size": 10.8, "mean_absolute_difference_in_changes_between_members_as_percent_of_their_mean_size": 7.1}}}, {"quantity": "the change of work function, in eV", "methods_and_checks": ["Plane-wave PAW DFT in VASP 6.6.1, at 0 K with no vibrations. rev-vdW-DF2 relaxed the structures, and r²SCAN+rVV10, optB88-vdW and BEEF-vdW are single points on those. These calculations missed our marks against measured monolayers, as their changes of work function are off by 69 to 87%, mostly too negative, and their energies are unchecked. A second, harder search of 55 random layers found a packing over 0.1 eV lower for 3 of them, by up to 0.3 eV (16%). It moved their changes of work function, which depend strongly on the packing, by about 0.14 eV (12%) on average, and by up to 1.6 eV."], "members": [{"member": "R–COOH → RCOO* + H*", "rev-vdW-DF2": -0.85, "r²SCAN+rVV10": -0.82, "optB88-vdW": -0.83, "BEEF-vdW": -0.71}, {"member": "R–PO(OH)₂ → RPO₃H* + H*", "note": "Protons moved as it relaxed. In each cell the molecules have given 3 to the face, where by the equation they give 2. The values are of the relaxed structure.", "rev-vdW-DF2": 0.26, "r²SCAN+rVV10": 0.37, "optB88-vdW": 0.29, "BEEF-vdW": 0.46}, {"member": "R–SH → RS* + H*", "rev-vdW-DF2": -1.03, "r²SCAN+rVV10": -0.98, "optB88-vdW": -1.01, "BEEF-vdW": -0.89}], "agreement": {"margin": 0.3, "all methods": {"on_each_member's_sign": {"agree": 2, "disagree": 0, "too_close_to_tell": 1}, "on_each_pair's_order": {"agree": 2, "disagree": 0, "too_close_to_tell": 1}}, "r²SCAN+rVV10 against rev-vdW-DF2": {"on_each_member's_sign": {"agree": 2, "disagree": 0, "too_close_to_tell": 1}, "on_each_pair's_order": {"agree": 2, "disagree": 0, "too_close_to_tell": 1}, "mean_difference": 0.0633, "mean_absolute_difference_as_percent_of_the_mean_size": 8.9, "mean_absolute_difference_in_changes_between_members_as_percent_of_their_mean_size": 6.2}, "optB88-vdW against rev-vdW-DF2": {"on_each_member's_sign": {"agree": 2, "disagree": 0, "too_close_to_tell": 1}, "on_each_pair's_order": {"agree": 2, "disagree": 0, "too_close_to_tell": 1}, "mean_difference": 0.0233, "mean_absolute_difference_as_percent_of_the_mean_size": 3.3, "mean_absolute_difference_in_changes_between_members_as_percent_of_their_mean_size": 0.8}, "BEEF-vdW against rev-vdW-DF2": {"on_each_member's_sign": {"agree": 2, "disagree": 0, "too_close_to_tell": 1}, "on_each_pair's_order": {"agree": 2, "disagree": 0, "too_close_to_tell": 1}, "mean_difference": 0.16, "mean_absolute_difference_as_percent_of_the_mean_size": 22.4, "mean_absolute_difference_in_changes_between_members_as_percent_of_their_mean_size": 4.7}}}]}